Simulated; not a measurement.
{"material": "NbRh", "structure_type": "space group Pmma", "space_group": "Pmma (51)", "method": "Plane-wave PAW DFT, on a perfect, fully ordered crystal. r²SCAN, PBEsol and RPBE each relaxed it at 0 K within its space group, and searched its primitive cell for a lower electronic or magnetic state. Each keeps its own lattice. The main method is r²SCAN, whose lattice and moments any further method takes, with no such search. Spin–orbit coupling is left out unless it's named. The values are thermal means at 295 K over the interpolated bands' Fermi surface, of both spins. ρλ is the resistivity times the mean free path if every state has the same path, and at equal specularity and reflection a lower one usually means that walls and grain boundaries cost less. Its mean is that of the mean conductivity. The ballistic conductance is per area of the named plane. Sheets are counted in the double-zone scheme where the space group sticks bands together. A separate HSE06 run did search for a lower state, and the doubts give its result. These values have no lab check of their own.", "conventional_cell_by_method": {"r²SCAN": {"a_A": 13.6829, "b_A": 2.8442, "c_A": 4.8262}, "PBEsol": {"a_A": 13.5926, "b_A": 2.8245, "c_A": 4.7955}, "RPBE": {"a_A": 13.8285, "b_A": 2.8754, "c_A": 4.8762}}, "primitive_cell_in_r²SCAN": {"vectors_A": [[13.6829, 0.0, 0.0], [0.0, 2.8442, 0.0], [0.0, 0.0, 4.8262]], "fractional_sites": [["Nb", 0.25, 0.0, 0.0478], ["Nb", 0.75, 0.0, 0.9522], ["Nb", 0.0846, 0.0, 0.6709], ["Nb", 0.4154, 0.0, 0.6709], ["Nb", 0.9154, 0.0, 0.3291], ["Nb", 0.5846, 0.0, 0.3291], ["Rh", 0.25, 0.5, 0.5354], ["Rh", 0.75, 0.5, 0.4646], ["Rh", 0.0827, 0.5, 0.1728], ["Rh", 0.4173, 0.5, 0.1728], ["Rh", 0.9173, 0.5, 0.8272], ["Rh", 0.5827, 0.5, 0.8272]]}, "doubts": ["Some of these results are doubtful; see the notes after them."], "by_method": {"r²SCAN": {"rho_lambda_1e-16_ohm_m2": {"along a": 11.6, "along b": 6.64, "along c": 7.56, "mean": 8.13}, "ballistic_conductance_1e15_S_m2": {"(001)": 0.902, "(100)": 0.703, "(010)": 0.969, "(110)": 0.976, "(101)": 0.893, "(011)": 1.03, "(111)": 1.03, "mean over all planes": 0.923}, "area_of_both_spins_per_A2": 37.6, "mean_speed_1e5_m_s": 4.98, "states_per_eV_and_atom": 0.813}, "PBEsol": {"rho_lambda_1e-16_ohm_m2": {"along a": 11.1, "along b": 6.43, "along c": 7.27, "mean": 7.83}, "ballistic_conductance_1e15_S_m2": {"(001)": 0.934, "(100)": 0.736, "(010)": 1.0, "(110)": 1.01, "(101)": 0.927, "(011)": 1.07, "(111)": 1.06, "mean over all planes": 0.957}, "area_of_both_spins_per_A2": 39.0, "mean_speed_1e5_m_s": 4.87, "states_per_eV_and_atom": 0.856}, "RPBE": {"rho_lambda_1e-16_ohm_m2": {"along a": 11.6, "along b": 6.71, "along c": 7.71, "mean": 8.23}, "ballistic_conductance_1e15_S_m2": {"(001)": 0.885, "(100)": 0.7, "(010)": 0.959, "(110)": 0.966, "(101)": 0.878, "(011)": 1.02, "(111)": 1.01, "mean over all planes": 0.912}, "area_of_both_spins_per_A2": 37.2, "mean_speed_1e5_m_s": 4.6, "states_per_eV_and_atom": 0.904}, "r²SCAN with spin–orbit coupling": {"rho_lambda_1e-16_ohm_m2": {"along a": 12.0, "along b": 6.67, "along c": 7.59, "mean": 8.22}, "ballistic_conductance_1e15_S_m2": {"(001)": 0.897, "(100)": 0.681, "(010)": 0.963, "(110)": 0.97, "(101)": 0.885, "(011)": 1.02, "(111)": 1.02, "mean over all planes": 0.913}, "area_of_both_spins_per_A2": 37.2, "mean_speed_1e5_m_s": 4.9, "states_per_eV_and_atom": 0.818}, "LAK": {"rho_lambda_1e-16_ohm_m2": {"along a": 12.0, "along b": 6.67, "along c": 7.63, "mean": 8.23}, "ballistic_conductance_1e15_S_m2": {"(001)": 0.893, "(100)": 0.68, "(010)": 0.963, "(110)": 0.969, "(101)": 0.882, "(011)": 1.02, "(111)": 1.02, "mean over all planes": 0.911}, "area_of_both_spins_per_A2": 37.1, "mean_speed_1e5_m_s": 5.02, "states_per_eV_and_atom": 0.792}, "TASK": {"rho_lambda_1e-16_ohm_m2": {"along a": 11.7, "along b": 6.67, "along c": 7.46, "mean": 8.12}, "ballistic_conductance_1e15_S_m2": {"(001)": 0.913, "(100)": 0.704, "(010)": 0.969, "(110)": 0.975, "(101)": 0.903, "(011)": 1.03, "(111)": 1.03, "mean over all planes": 0.923}, "area_of_both_spins_per_A2": 37.6, "mean_speed_1e5_m_s": 5.24, "states_per_eV_and_atom": 0.778}, "HSE06": {"rho_lambda_1e-16_ohm_m2": {"along a": 12.5, "along b": 6.74, "along c": 7.84, "mean": 8.43}, "ballistic_conductance_1e15_S_m2": {"(001)": 0.872, "(100)": 0.653, "(010)": 0.948, "(110)": 0.954, "(101)": 0.859, "(011)": 1.0, "(111)": 0.998, "mean over all planes": 0.89}, "area_of_both_spins_per_A2": 36.3, "mean_speed_1e5_m_s": 5.75, "states_per_eV_and_atom": 0.672}}, "mean_rho_lambda": {"range_across_methods_as_percent_of_their_mean": 7.3, "over_copper's_in_the_same_functional": {"r²SCAN": 1.24, "PBEsol": 1.2, "RPBE": 1.19, "r²SCAN with spin–orbit coupling": 1.25, "LAK": 1.25, "TASK": 1.24, "HSE06": 1.28}}, "sheets_in_r²SCAN_at_0_K_with_at_least_1_percent_of_the_area": [{"copies": 1, "form": "open", "percent_of_the_area": 23.0, "mean_speed_1e5_m_s": 4.82}, {"copies": 1, "form": "open", "percent_of_the_area": 17.0, "mean_speed_1e5_m_s": 4.25}, {"copies": 1, "form": "open", "percent_of_the_area": 15.0, "mean_speed_1e5_m_s": 5.6}, {"copies": 1, "form": "open", "percent_of_the_area": 13.0, "mean_speed_1e5_m_s": 4.95}, {"copies": 1, "form": "open", "percent_of_the_area": 9.1, "mean_speed_1e5_m_s": 5.87}, {"copies": 1, "form": "open", "percent_of_the_area": 8.7, "mean_speed_1e5_m_s": 4.34}, {"copies": 1, "form": "closed, around electrons", "percent_of_the_area": 8.3, "mean_speed_1e5_m_s": 4.94}, {"copies": 1, "form": "closed, around holes", "percent_of_the_area": 2.7, "mean_speed_1e5_m_s": 7.44}, {"copies": 1, "form": "closed, around holes", "percent_of_the_area": 1.8, "mean_speed_1e5_m_s": 5.47}, {"copies": 2, "form": "closed, around holes", "percent_of_the_area": 1.1, "mean_speed_1e5_m_s": 2.37}], "percent_of_the_projected_states_within_0.1_eV_of_the_Fermi_level_in_r²SCAN": {"Nb s": 5, "Nb p": 2, "Nb d": 61, "Rh s": 3, "Rh p": 3, "Rh d": 26}, "notes_on_the_results": {"doubts": ["Its lattice has imaginary harmonic phonons at 295 K in r²SCAN, RPBE and r²SCAN with spin–orbit coupling, of up to 8.3i meV. Whether the real crystal keeps this structure wasn't calculated.", "In HSE06 the program warned of a possible lower state, with a gap or unpaired spins, though true metals can get that warning too. A search of the primitive cell found none."]}, "run_times": ["r²SCAN relaxation of the crystal, with a search for lower electronic states, in the DFT code (12 atoms): 354 s on 32 vCPUs (AMD EPYC 9755).", "PBEsol relaxation of the crystal, with a search for lower electronic states, in the DFT code (12 atoms): 225 s on 32 vCPUs (AMD EPYC 9755).", "RPBE relaxation of the crystal, with a search for lower electronic states, in the DFT code (12 atoms): 178 s on 32 vCPUs (AMD EPYC 9755).", "r²SCAN Fermi surface, in the DFT code (12 atoms): 61 s on 16 vCPUs (Intel Xeon 6975P-C).", "PBEsol Fermi surface, in the DFT code (12 atoms): 39 s on 16 vCPUs (Intel Xeon 6975P-C).", "RPBE Fermi surface, in the DFT code (12 atoms): 17 s on 16 vCPUs (AMD EPYC 9R45).", "r²SCAN with spin–orbit coupling Fermi surface, in the DFT code (12 atoms): 206 s on 16 vCPUs (AMD EPYC 9755).", "LAK Fermi surface, in the DFT code (12 atoms): 35 s on 16 vCPUs (AMD EPYC).", "TASK Fermi surface, in the DFT code (12 atoms): 58 s on 16 vCPUs (AMD EPYC 9755).", "HSE06 Fermi surface, in the DFT code (12 atoms): 133 s on 16 vCPUs (Intel Xeon 6975P-C).", "HSE06 Fermi surface after a search for lower electronic states, in the DFT code (12 atoms): 626 s on 16 vCPUs (AMD EPYC)."]}